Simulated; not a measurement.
{"reaction": "NbBr5 + Al(C2H5)3 → Nb(C2H5)Br4 + Al(C2H5)2Br", "what": "Exchange of ligands in the gas: Br on Nb changes places with C2H5 on the Al of Al(C2H5)3.", "about": "One reaction of two uncharged molecules in the gas. The first is a precursor for atomic layer or chemical vapour deposition, a fragment of one or the product of its earlier exchanges, and the other a co-reactant, etchant, by-product or radical that it may meet. Such reactions run where doses overlap, and are only analogues of those on a surface. The reaction was listed by rule, so the same pair may react faster in another way, and its molecules may never have been made. Each is taken as a monomer, though some, such as BH3 and many of Al's, dimerise. Formulas show which atoms are joined, and no multiple bonds.", "method": {"program": "PySCF 2.15.1, in Gaussian basis sets with density fitting. Elements beyond Kr have scalar-relativistic core potentials, and lighter ones no relativity.", "search": "The learned potential OrbMol-v2 searched each molecule's shapes, conformers and spins. It sought the path from random guesses with the bonds half made, and by drawing the free molecules together, and followed each saddle down on both sides. Isomers of one complex are taken to interconvert freely.", "structures": "The lowest few forms of each molecule and the lowest path's saddles were relaxed in ωB97X-D3(BJ), in def2-TZVP with def2-SVP on C and H. So were that path's intermediates, and the reactants' complex and the deepest one where the potential binds them by over 34 kJ/mol, in one whole spin. That functional also gave the harmonic vibrations (by finite differences), the dipoles, the Mayer bond orders and the Hirshfeld charges, whose free atoms are spherical, spin-restricted Hartree–Fock ones.", "energies": "Single points on those structures in def2-TZVPD, with no counterpoise correction. ωB97M-V is the main method, and each molecule has the spin that is lowest in it. Open shells are unrestricted, and so is a singlet saddle, pair's complex or molecule with a partly filled d shell, where ωB97X-D3(BJ) finds that lower. Those states were tested for stability only in that functional, from which the others start. The d⁰ molecules of Cr, Ru and Os were tested too, unless a doubt says otherwise, but are taken as open shells only where all four functionals prefer that by 8 kJ/mol or more, since exact exchange favours it. Other singlet molecules are restricted and untested. r²SCAN has no exact exchange, and usually puts barriers too low. Spin–orbit coupling is left out, but for the levels of free O, OH and halogen atoms, which are from separate first-order PBE0 runs in our DFT code.", "CCSD(T)": "On restricted Hartree–Fock orbitals with a frozen core, in def2-TZVPP, plus MP2's change on going to def2-QZVPP. It isn't extrapolated to a complete basis. Transition metals' outer s and p shells, and the d shells of Ga to Br and In to I, are correlated in these valence bases with no counterpoise correction, which overbinds their saddles and complexes (by up to 26 kJ/mol, or 39%, in a few tests in MP2).", "thermal_terms": "Ideal gases at 1 bar, of rigid rotors with unscaled harmonic vibrations, each in one conformer. The entropy of modes under about 100 cm⁻¹ is damped by Grimme's formula. All the methods share these terms.", "rates": "Transition-state theory from the free reactants over each saddle, with Eckart's tunnelling. That is in series with their meeting, as hard spheres 5 Å across, and with the products' parting, by detailed balance with such a meeting (or for a single product, with its falling apart at kT/h). They're forward rates, in the limit of high pressure, with any complex in a steady state. An error of 10 kJ/mol changes one eightfold at 300 °C. The shared entropies' error can be tenfold too, and isn't in the spread."}, "known_errors": ["Against measurements on small molecules, ωB97M-V missed three of our five marks. Its reaction enthalpies are off by 7 kJ/mol on average (8%) in 27 cases with no transition metal, which passed, and by 20 (24%) in 14 with one, which missed. Its 16 rates of abstraction are off threefold on average, which passed. Its 12 other rates are off twentyfold, and their changes between like cases by 106%, which missed. The worst are its only two of transition metals: Ti(NMe2)4 with NH3 is ten million times too slow, for no known reason, and Fe(CO)4 with H2, which changes spin, 20,000 times too fast. Its 20 activation energies are off by 7 kJ/mol (42%), which missed. In that order CCSD(T), which lacks that Ti case, is off by 6%, 16%, elevenfold, eightfold and 21%. Four more cases have no calculated rate. Nearly all the rates are of silanes and germanes, and none is of Mo, W, Ru, Rh or Ir, nor of an exchange between centres, a silylation, an addition to an oxo or a transfer of O.", "In 47 random cases with a rate, most of them small, a separate search from other random starts gave one over ten times higher in 1 (2%), by 300,000 times, and over ten times lower in 2.", "DFT refines only the potential's lowest saddle for a stage, unless that fails. "], "molecules": {"NbBr5": {"spin": "singlet", "reacting_bonds": ["Nb–Br 2.45 Å, order 1.16"], "charges_e": ["Nb +0.61"], "dipole_D": 0.01, "symmetry_number": 6}, "Al(C2H5)3": {"spin": "singlet", "reacting_bonds": ["Al–C 1.96 Å, order 1.03"], "charges_e": ["Al +0.57"], "dipole_D": 0.0, "symmetry_number": 3}, "Nb(C2H5)Br4": {"spin": "singlet", "reacting_bonds": ["Nb–C 2.14 Å, order 1.10"], "charges_e": ["Nb +0.65"], "dipole_D": 1.8, "symmetry_number": 1}, "Al(C2H5)2Br": {"spin": "singlet", "reacting_bonds": ["Al–Br 2.27 Å, order 1.12"], "charges_e": ["Al +0.54"], "dipole_D": 2.27, "symmetry_number": 2}}, "reaction_enthalpy_at_298_K_kJ_mol": {"ωB97M-V": -75.9, "PW6B95-D3(BJ)": -64.9, "PBE0-D3(BJ)": -65.7, "r²SCAN-D4": -61.3, "CCSD(T)": -72.1, "range": "14.6 kJ/mol, 21% of their mean size", "signs": "agree"}, "of_which_zero_point_kJ_mol": 4.4, "reaction_entropy_at_298_K_J_mol_K": 8.0, "ωB97M-V_reaction_free_energy_at_1_bar_kJ_mol": {"100 °C": -79.2, "200 °C": -80.5, "300 °C": -81.8, "400 °C": -83.1}, "paths": [{"whole_spin": "singlet", "tries": 116, "path": "The lowest found. A lower one may exist.", "stages": [{"no_barrier": "On the potential the free reactants can fall together into an intermediate with both the old and the new bonds with no barrier. ωB97X-D3(BJ) single points at 19 places on that approach, from +4 to -101 kJ/mol over those molecules in their lowest spins, show none over 4 kJ/mol, though one between two of them wouldn't show, and that functional and basis tend to bind more than ωB97M-V does."}, {"imaginary_mode_cm-1": "55i", "enthalpy_over_the_free_reactants_at_298_K_kJ_mol": {"ωB97M-V": -75.6, "PW6B95-D3(BJ)": -79.9, "PBE0-D3(BJ)": -67.2, "r²SCAN-D4": -51.4, "range": "28.5 kJ/mol, 42% of their mean size", "signs": "agree"}, "of_which_zero_point_kJ_mol": 8.1, "entropy_at_298_K_J_mol_K": -210.3, "parting": ["Nb–Br 2.83 Å, order 0.51", "Al–C 2.61 Å, order 0.11"], "forming": ["Nb–C 2.23 Å, order 0.94", "Al–Br 2.33 Å, order 0.79"], "charge_on_the_first_reactants_atoms_e": -0.04, "structure_Å": "Nb 0.00 0.00 0.00; Br 0.59 2.27 -0.52; Br -0.67 -2.68 0.62; Br -0.26 0.32 2.42; Br 2.20 -1.06 0.21; Br -0.24 -0.69 -2.35; Al -2.71 -2.32 -0.45; C -4.24 -2.32 0.76; H -4.94 -1.51 0.46; H -4.79 -3.26 0.54; C -3.94 -2.23 2.26; H -4.85 -2.24 2.87; H -3.38 -1.31 2.52; H -3.31 -3.07 2.59; C -2.22 0.20 0.00; H -2.05 1.20 0.45; H -2.75 -0.31 0.82; C -3.10 0.40 -1.24; H -3.28 -0.51 -1.83; H -4.08 0.80 -0.95; H -2.62 1.10 -1.94; C -2.78 -3.09 -2.25; H -3.79 -3.53 -2.34; H -2.72 -2.32 -3.04; C -1.72 -4.17 -2.49; H -1.83 -4.64 -3.48; H -0.70 -3.75 -2.44; H -1.76 -4.97 -1.74"}], "lowest_complexes_found": [{"what": "the products' complex", "enthalpy_over_the_free_reactants_at_298_K_kJ_mol": {"ωB97M-V": -143.4, "PW6B95-D3(BJ)": -141.8, "PBE0-D3(BJ)": -134.4, "r²SCAN-D4": -117.6, "range": "25.8 kJ/mol, 19% of their mean size", "signs": "agree"}, "entropy_at_298_K_J_mol_K": -193.9, "parting": ["Nb–Br 2.74 Å, order 0.63", "Al–C 3.67 Å, order 0.00"], "forming": ["Nb–C 2.14 Å, order 1.13", "Al–Br 2.42 Å, order 0.61"], "other_bonds_between_the_two": ["Nb–H 2.34 Å, order 0.14", "Br–Al 2.45 Å, order 0.58"], "charge_on_the_first_reactants_atoms_e": 0.08}, {"what": "an intermediate with both the old and the new bonds", "enthalpy_over_the_free_reactants_at_298_K_kJ_mol": {"ωB97M-V": -75.1, "PW6B95-D3(BJ)": -90.4, "PBE0-D3(BJ)": -78.3, "r²SCAN-D4": -65.4, "range": "25.0 kJ/mol, 32% of their mean size", "signs": "agree"}, "entropy_at_298_K_J_mol_K": -210.7, "parting": ["Nb–Br 2.68 Å, order 0.69", "Al–C 2.15 Å, order 0.46"], "forming": ["Nb–C 2.39 Å, order 0.66", "Al–Br 2.40 Å, order 0.55"], "other_bonds_between_the_two": ["Nb–H 2.16 Å, order 0.16"], "charge_on_the_first_reactants_atoms_e": 0.09}, {"what": "the reactants' complex", "enthalpy_over_the_free_reactants_at_298_K_kJ_mol": {"ωB97M-V": -39.4, "PW6B95-D3(BJ)": -51.4, "PBE0-D3(BJ)": -45.0, "r²SCAN-D4": -34.0, "range": "17.4 kJ/mol, 41% of their mean size", "signs": "agree"}, "entropy_at_298_K_J_mol_K": -193.3, "parting": ["Nb–Br 2.56 Å, order 0.89", "Al–C 2.00 Å, order 0.87"], "forming": ["Nb–C 2.78 Å, order 0.30", "Al–Br 2.66 Å, order 0.35"], "other_bonds_between_the_two": ["Nb–H 2.35 Å, order 0.14", "Nb–H 2.35 Å, order 0.14"], "charge_on_the_first_reactants_atoms_e": 0.17}]}], "rates": {"°C": [100, 200, 300, 400], "log10_rate_constant_cm3_per_molecule_and_s": {"ωB97M-V": [-9.6, -9.7, -10.3, -11.1], "PW6B95-D3(BJ)": [-9.6, -9.6, -10.0, -10.7], "PBE0-D3(BJ)": [-9.6, -10.0, -10.9, -11.7], "r²SCAN-D4": [-10.3, -11.5, -12.4, -12.9], "range": [0.7, 1.9, 2.4, 2.2]}, "ωB97M-V_log10_chance_per_collision": [0.0, -0.1, -0.7, -1.5], "ωB97M-V_limited_at_300_°C_by": "a saddle", "ωB97M-V_tunnelling_factor_at_the_highest_saddle": [1.0, 1.0, 1.0, 1.0]}, "doubts": ["Some of these results are doubtful; see the notes after them."], "notes_on_the_results": {"doubts": ["Its highest saddle lies below the free reactants in electronic energy, where transition-state theory overstates the rate."]}, "run_times": ["search over shapes, conformers and spins, with the learned potential OrbMol-v2, 4 runs (6 to 22 atoms): 20 to 98 s each on 4 vCPUs (AMD EPYC).", "ωB97X-D3(BJ) relaxations and vibrations, and single points in four functionals, in PySCF, 4 runs (6 to 22 atoms): 636 to 1,442 s each on 8 vCPUs (AMD EPYC).", "search for a reaction's path, with the learned potential OrbMol-v2 (28 atoms): 1,377 s on 16 vCPUs (AMD EPYC).", "ωB97X-D3(BJ) single points along a path, in PySCF (28 atoms): 1,457 s on 32 vCPUs (Intel Xeon).", "ωB97X-D3(BJ) saddle search and vibrations, and single points in four functionals, in PySCF (28 atoms): 6,700 s on 32 vCPUs (Intel Xeon).", "ωB97X-D3(BJ) relaxation of a complex, its vibrations, and single points in four functionals, in PySCF, 3 runs (28 atoms): 6,925 to 8,807 s each on 32 vCPUs (AMD EPYC, Intel Xeon).", "CCSD(T) in a triple-zeta basis, and MP2 in that and a quadruple-zeta one, in PySCF, 3 runs (6 to 22 atoms): 1,318 to 5,259 s each on 32 vCPUs (AMD EPYC, Intel Xeon).", "CCSD(T) in a triple-zeta basis, and MP2 in that and a quadruple-zeta one, in PySCF (16 atoms): 1,607 s on 16 vCPUs (AMD EPYC)."]}